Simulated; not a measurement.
{"formula": "Gd5As2O10I", "space_group": "C2/m", "property": "magnetic ground state among collinear orders", "method": {"name": "r²SCAN", "program": "dft", "known_error": "On compounds whose moments are Gd's in our tests, it told rightly whether a magnet has a net moment or is an antiferromagnet in 74 of 88, and gave a net moment to 14 of the 68 antiferromagnets. Its competing phases and elements may have used any of our builds. Put on one zero, their energies agreed within 0.13 meV per atom in nine of ten, but about one magnetic run in fifty ended in another state."}, "notes": ["The moments are spins alone, and a site's is that within a sphere whose radius is about 0.4 of its atom's shortest bond.", "A label such as Gd1 counts that element's sites, in the structure's order.", "The values with spin–orbit coupling rest on a further run, with no atom moved and the spins started along c. All the others leave it out.", "The gap in r²SCAN is typically 20 to 30% too narrow, by our tests."], "caution": "Some of these results are doubtful; see the notes after them.", "values": {"magnetic_order": "antiferromagnetic", "kind_of_order_is_decided_in_this_method": true, "net_moment_μB_per_formula_unit": 0.0, "site_moments_μB": {"Gd1": [6.89, -6.89], "Gd2": [6.85, -6.85], "Gd3": [6.84, -6.84]}, "with_spin_orbit": {"sizes_of_spin_moments_μB": {"Gd": 6.83}}, "without_it_on_the_same_k_points": {"sizes_of_spin_moments_μB": {"Gd": 6.86}}, "list_of_orders": [{"order": "the ground state's order (spins opposed in all of the Gd2–Gd3 pairs at 3.57 Å, all of the Gd2–Gd2 pairs at 3.59 Å, all of the Gd1–Gd2 pairs at 3.74 Å, all of the Gd3–Gd3 pairs at 3.87 Å, all at 6.84 Å and all of the Gd2–Gd2 pairs at 6.94 Å)", "energy_meV_per_magnetic_atom": -3.3}, {"order": "spins opposed in all of the Gd2–Gd3 pairs at 3.57 Å, all of the Gd2–Gd2 pairs at 3.59 Å, all of the Gd1–Gd2 pairs at 3.74 Å, none of the Gd3–Gd3 pairs at 3.87 Å, none at 6.84 Å and none of the Gd2–Gd2 pairs at 6.94 Å", "energy_meV_per_magnetic_atom": -3.2}, {"order": "spins opposed in all of the Gd2–Gd3 pairs at 3.57 Å, half of the Gd2–Gd2 pairs at 3.59 Å, all of the Gd1–Gd2 pairs at 3.74 Å, all of the Gd3–Gd3 pairs at 3.87 Å, none at 6.84 Å and none of the Gd2–Gd2 pairs at 6.94 Å", "energy_meV_per_magnetic_atom": -2.8}, {"order": "parallel spins", "energy_meV_per_magnetic_atom": 0}]}, "structure": {"cell": {"a": 12.246, "b": 5.639, "c": 9.038, "beta": 116.51}, "sites": [["Gd", "2a", 0, 0, 0], ["Gd", "4i", 0.256, 0, 0.8806], ["Gd", "4i", 0.4977, 0, 0.7126], ["As", "4i", 0.2204, 0, 0.3852], ["O", "4i", 0.365, 0, 0.3927], ["O", "8j", 0.1189, 0.2536, 0.9141], ["O", "8j", 0.1438, 0.236, 0.2399], ["I", "2c", 0, 0, 0.5]], "relaxed_in": "r²SCAN", "starting_structure": "a guess, made by putting other elements into another crystal's structure, and relaxing or resizing it with learned potentials"}, "ground_state": {"method": "r²SCAN", "program": "dft", "energy_above_hull_meV_per_atom": 0}, "notes_on_the_results": {"notes": ["By their coarse meshes of k-points, the list's energies can be several meV off.", "Spins are opposed in all of the Gd2–Gd3 pairs at 3.57 Å and in all of the Gd2–Gd2 pairs at 3.59 Å. The pairs that I bridges at over 140° are Gd–I–Gd at 6.84 Å (180°) and 6.94 Å (180°), all opposed.", "This is the lowest state found from 30 collinear starts. The list's distances and energies, per Gd, are from rougher runs with fewer k-points, on the structure relaxed from parallel spins. With the full k-points, and relaxed only where that promised a gain, this state lies 3.3 meV per Gd below parallel spins. Relaxing this order promised next to no gain, so its structure is the one to which the parallel start relaxed. The list leaves out further states, from −2.8 up."]}}